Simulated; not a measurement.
{"formula": "Ra3Sc2O5F2", "space_group": "I4/mmm", "property": "Bader charges", "method": {"name": "r²SCAN, with Bader's analysis of the density", "program": "our DFT code", "known_error": "In our tests on over 100 crystals, our DFT code's and VASP's mean charges of an element differed by 0.01 e in the median, and by about 0.3 e at most, in perchlorates, where our DFT code's match a calculation with all the electrons."}, "notes": ["A Bader charge is not an oxidation state: in a salt it's usually smaller, and in an alloy it also counts how the atoms share the space.", "Our own script averages the atoms' charges, and gives any maximum of the density on a bond between two like atoms of a non-metal or metalloid to those atoms.", "The values leave out spin–orbit coupling.", "The remaining notes are on the crystal's structure and ground state.", "Nearly all the compounds of Ra from which the hull is built are copies of like elements' compounds, so a missing competing phase is likelier than usual.", "The gap in r²SCAN is typically 20 to 30% too narrow, by our tests."], "structure": {"cell": {"a": 4.199, "c": 22.767}, "sites": [["Ra", "2a", 0, 0, 0], ["Ra", "4e", 0, 0, 0.1754], ["Sc", "4e", 0, 0, 0.4116], ["O", "2b", 0, 0, 0.5], ["O", "8g", 0, 0.5, 0.0995], ["F", "4e", 0, 0, 0.3037]], "relaxed_in": "r²SCAN", "starting_structure": "a guess, made by putting other elements into another crystal's structure, with its cell estimated from like compounds, by learned potentials and a fit to DFT's volumes"}, "values": {"mean_charges_e": {"Ra": 1.61, "Sc": 2.06, "O": -1.43, "F": -0.89}, "mean_basin_volumes_Å3": {"Ra": 27.2, "Sc": 8.5, "O": 14.0, "F": 16.0}}, "ground_state": {"method": "r²SCAN", "program": "our DFT code", "energy_above_hull_meV_per_atom": 0, "magnetic_order": "none"}, "run_times": {"this_property": ["Our DFT code, r²SCAN single point with Bader charges (12 atoms, 243 k-points): 29 s on 4 vCPUs (Intel Xeon)."]}}